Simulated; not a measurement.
{"formula": "RaGa2", "space_group": "P6/mmm", "property": "plasma frequency and Fermi velocity", "method": {"name": "r²SCAN", "program": "The DFT code and BoltzTraP2 26.3.1", "known_error": "In our tests on 28 metals, its plasma frequencies missed the measured ones by 13% in the median and were mostly too high, most of all in the magnets Fe and FeSn, at 1.7 and 2.6 times the measured."}, "notes": ["BoltzTraP2 interpolated the bands from 2898 irreducible k-points. The sums over the Fermi surface are at 300 K, without spin–orbit coupling. The plasma frequency is Drude's, unscreened. All electrons are taken to have one mean free path λ, which isn't calculated. Correlations that make electrons heavier are left out.", "The remaining notes are on the crystal's structure and ground state.", "Rough estimates, from structures that learned potentials relaxed, put some other structures of this formula higher, and DFT didn't calculate them.", "Nearly all the compounds of Ra from which the hull is built are copies of like elements' compounds, so a missing competing phase is likelier than usual."], "values": {"plasma_frequency_eV": 2.65, "rms_fermi_velocity_1e5_m_per_s": 3.64, "resistivity_times_mean_free_path_1e-16_ohm_m2": 30.2, "lowest_plasma_frequency_eV": 2.11, "highest_plasma_frequency_eV": 2.88, "resistivity_times_mean_free_path_along_best_axis_1e-16_ohm_m2": 26.8, "resistivity_times_mean_free_path_along_worst_axis_1e-16_ohm_m2": 40.3}, "structure": {"cell": {"a": 4.468, "c": 5.302}, "sites": [["Ra", "1a", 0, 0, 0], ["Ga", "2d", "1/3", "2/3", 0.5]], "relaxed_in": "r²SCAN", "starting_structure": "a guess, made by putting other elements into another crystal's structure, with its cell estimated from like compounds, by learned potentials and a fit to DFT's volumes"}, "ground_state": {"method": "r²SCAN", "program": "dft", "energy_above_hull_meV_per_atom": 0, "magnetic_order": "none"}, "notes_on_the_results": {"notes": ["The plasma frequency is 2.88 eV in the ab plane and 2.11 along c, with a root mean square of 2.65. On their own k-mesh, these sums have 0.62 states per eV and atom at the Fermi level.", "The resistivity times λ is 26.8 × 10⁻¹⁶ Ω m² in the ab plane and 40.3 along c, with a harmonic mean of 30.2."]}, "run_times": {"this_property": ["r²SCAN single point with band energies, 7 runs (3 atoms, 648 k-points): from 10 s (bands at 320 k-points) to 25 s (bands at 432 k-points) on 4 vCPUs (Intel Xeon), summing to 1.9 min.", "r²SCAN single point with band energies, 2 runs (3 atoms, 648 k-points): 13 s (bands at 1,105 k-points) and 37 s (bands at 2,898 k-points) on 16 vCPUs (Intel Xeon).", "BoltzTraP2, band interpolation and Boltzmann transport, 5 runs (3 atoms, 4 bands): from 10 s (80 irreducible k-points) to 75 s (2,898 irreducible k-points) on 4 vCPUs (Intel Xeon), summing to 2.0 min.", "Together these used 29 vCPU-minutes."]}}